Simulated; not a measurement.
{"material": "F-43m CuBr(110) on I4/mmm Bi₂O₂Se(103)", "family": "junctions of semiconductors and insulators", "design": {"substrate": "Bi2O2Se", "film": "CuBr", "fit": 1}, "method": "One abrupt interface between two stoichiometric slabs in vacuum, at 0 K, with the film strained to the substrate. Indices are on the axes of each space group's standard setting. Each crystal was relaxed beforehand in r²SCAN+rVV10 in VASP. The learned potential PET-MAD ranked its faces and endings, and with D3 chose the arrangement, and but for magnetic metals and some other magnets set the film's thinning and inner displacements and each slab's far face, which DFT holds as they are. r²SCAN+rVV10 in our DFT code (PAW, 480 eV, dipole correction) relaxed up to 6 Å on each side of the interface, and the same atoms of each slab alone, for up to three pairs of endings. The values are those of the pair with the highest work of separation less the cost of its two cuts, which is the potential's. Band edges are those of the unstrained bulk crystals in HSE06, plus any spin–orbit shift, lined up by the atoms' potentials in each slab's middle, and followed to the interface along any field there. The spin–orbit shifts of Bi₂O₂Se are HSE06's own, on that build. They're how far the whole zone's edges move, against the mean potential, when the coupling is turned on. The spin–orbit shifts of CuBr are from r²SCAN in VASP.", "check_against_measurements": {"summary": "The valence offsets were compared with published measurements on 103 pairs, whatever face was measured, and the conduction offsets on 40, many of them derived from measured gaps. They were 0.91 and 0.93 eV off (root mean square). Half of the valence offsets were within 0.38 eV, but 19 missed by over 1 eV, and the worst by 3.9 eV. Sorted afterwards, those with a face that is said to be made neutral by a partly filled plane, or with a warning of a field, did no better than predicting no change, and those with a gap of over 6 eV were about 1.2 eV off. The work and the dipole are unchecked. About a fifth of the library was added after this comparison: most of its magnets, ordered alloys and semimetals, every crystal of over 24 atoms, and those with Pr, Nd or a noble gas.", "properties": {"valence offset": {"bar": "missed, with a mean error in a change of 0.92 eV, against a bar of 0.35 and 1.76 for predicting no change", "least_change_taken_as_resolved": "0.95 eV"}, "conduction offset": {"bar": "missed, with a mean error in a change of 0.70 eV, against a bar of 0.35 and 1.42 for predicting no change", "least_change_taken_as_resolved": "0.95 eV"}}}, "known_limit": "Our DFT code often warns that a k-mesh, which is shifted off Γ, lacks the crystal's symmetry. For 107 bulk crystals with that warning, the HSE06 gaps were within 0.1 eV of VASP's. Its effect on the slabs is untested.", "warnings": ["Nothing tests how far the two crystals would react in time, or whether this interface could be grown. Other faces, endings or oxygen contents can give very different values."], "caution": "Some of these results are doubtful; see the notes after them.", "substrate": {"formula": "Bi2O2Se", "space_group": "I4/mmm", "lattice_lengths_A": [3.884, 3.884, 12.224], "face": "(103)", "cells_in_the_ending": 1, "outer_planes_before_relaxing": "O, BiSe at 0.6 Å, Bi at 0.9 Å, O at 1.4 Å", "on_the_relaxed_bare_face": "each element's outermost atom lies at a depth of 0.0 Å for O, 0.6 Å for Bi and 0.8 Å for Se", "hse06_gap_eV": 0.86, "r2scan_rvv10_gap_without_spin_orbit_coupling_eV": 0.85, "spin_orbit_coupling_included": true, "bare_ionisation_energy_eV": 5.48, "bare_electron_affinity_eV": 4.62}, "film": {"formula": "CuBr", "space_group": "F-43m", "lattice_lengths_A": [5.624, 5.624, 5.624], "face": "(110)", "cells_in_the_ending": 1, "outer_planes_before_relaxing": "CuBr, CuBr at 2.0 Å", "on_the_relaxed_bare_face": "each element's outermost atom lies at a depth of 0.0 Å for Br and 1.3 Å for Cu", "note": "The lattice lengths are the unstrained crystal's, and the bare levels the strained film's.", "hse06_gap_eV": 2.19, "r2scan_rvv10_gap_without_spin_orbit_coupling_eV": 0.88, "spin_orbit_coupling_included": true, "bare_ionisation_energy_eV": 5.9, "bare_electron_affinity_eV": 3.72}, "fit": "3 cells of CuBr(110) on 2 of Bi₂O₂Se(103), with [1-10] along [010], in 65.6 Å² and 152 atoms; the film is strained by +0.1% and −2.3% in the plane and +1.1% along its normal", "values": {"valence_offset_eV": 0.56, "conduction_offset_eV": 1.89, "work_of_separation_J_per_m2": 0.44, "shortest_distance_across_A": 1.9, "interface_dipole_eV": 0.99, "alignment": "staggered (type II), with the lower conduction edge in Bi₂O₂Se and the higher valence edge in CuBr"}, "standard_errors": {"valence_offset_eV": 0.2, "conduction_offset_eV": 0.2, "interface_dipole_eV": 0.2}, "definitions": {"valence_offset_eV": "The film's valence edge less the substrate's.", "conduction_offset_eV": "The film's conduction edge less the substrate's.", "work_of_separation_J_per_m2": "The energy to part the interface into two relaxed slabs, with the film still strained.", "shortest_distance_across_A": "The shortest distance between an atom of the substrate and one of the film.", "interface_dipole_eV": "How far joining raises the film's levels against the substrate's, from where a common vacuum level puts them.", "standard_errors": "Rough allowances for tied endings, a field in a slab, charge in r²SCAN's bands or a semimetal's gap on the k-mesh. They aren't statistical, and leave out the method's own error."}, "search": ["the learned potential PET-MAD, with D3's dispersion, relaxed 32 placings, and has a work of separation of 0.45 J/m² for this one", "Bi₂O₂Se ends, before relaxing and in one cell of its face, in O, BiSe at 0.6 Å, Bi at 0.9 Å, O at 1.4 Å", "CuBr ends, before relaxing and in one cell of its face, in CuBr, CuBr at 2.0 Å"], "other_endings": [], "bonding": "shortest distance across 1.90 Å (Cu–O, the film's atom first); contacts within 1.17 times their covalent radii and 0.7 Å of both atoms' shortest: Cu–O 3.0 per nm² at 1.90–1.93 Å, Cu–Se 1.5 per nm² at 2.33 Å, Br–Bi 3.0 per nm² at 3.08–3.13 Å", "structure": {"cell_A": [[3.884, 0.0, 0.0], [0.0, 16.889, 0.0], [0.0, 0.0, 60.48]], "symbols": "O Bi Se Bi O O Bi Se Bi O O Bi Se Bi O O Bi Se Bi O O Bi Se Bi O O Bi Se Bi O O Bi Se Bi O O Bi Se Bi O O Bi Se Bi O O Bi Se Bi O O Bi Se Bi O O Bi Se Bi O O Bi Se Bi O O Bi Se Bi O O Bi Se Bi O O Bi Se Bi O Cu Br Cu Br Cu Br Cu Br Cu Br Cu Br Cu Br Cu Br Cu Br Cu Br Cu Br Cu Br Cu Br Cu Br Cu Br Cu Br Cu Br Cu Br Cu Br Cu Br Cu Br Cu Br Cu Br Cu Br Cu Br Cu Br Cu Br Cu Br Cu Br Cu Br Cu Br Cu Br Cu Br Cu Br Cu Br Cu Br", "substrate_atoms": 80, "positions_from_the_learned_potential_A": [[1.91, 6.69, 7.72], [1.92, 4.45, 8.25], [3.87, 1.99, 8.52], [3.8, 7.52, 8.56], [3.86, 5.38, 9.06], [1.93, 4.14, 10.45], [1.94, 1.85, 10.85], [1.97, 7.63, 11.08], [3.87, 4.98, 11.4], [3.88, 2.8, 11.87], [1.94, 1.41, 13.23], [3.88, 7.6, 13.77], [1.94, 4.96, 13.93], [3.88, 2.32, 14.1], [3.88, 0.07, 14.64], [3.88, 7.17, 16.04], [3.88, 4.92, 16.58], [1.94, 2.28, 16.75], [1.94, 8.08, 16.91], [1.94, 5.83, 17.45], [3.88, 4.49, 18.85], [3.88, 2.24, 19.39], [3.88, 8.04, 19.56], [1.94, 5.4, 19.73], [1.94, 3.15, 20.26], [3.88, 1.81, 21.67], [1.94, 8.0, 22.2], [3.88, 5.36, 22.37], [1.94, 2.72, 22.54], [1.94, 0.47, 23.07], [1.97, 7.58, 24.49], [2.02, 5.32, 24.99], [0.0, 2.69, 25.14], [1.9, 0.03, 25.33], [0.05, 6.2, 25.9], [2.04, 4.79, 27.23], [2.16, 2.63, 27.63], [3.84, 16.78, 27.77], [0.08, 5.83, 28.14], [0.17, 3.28, 28.57], [3.86, 15.13, 7.72], [3.86, 12.89, 8.25], [1.93, 10.44, 8.52], [1.86, 15.97, 8.56], [1.92, 13.82, 9.06], [3.88, 12.58, 10.45], [3.88, 10.29, 10.85], [0.03, 16.08, 11.08], [1.93, 13.43, 11.4], [1.93, 11.24, 11.87], [3.88, 9.85, 13.23], [1.94, 16.04, 13.77], [3.88, 13.4, 13.93], [1.94, 10.76, 14.1], [1.94, 8.51, 14.64], [1.94, 15.61, 16.04], [1.94, 13.36, 16.58], [3.88, 10.72, 16.75], [3.88, 16.53, 16.91], [3.88, 14.27, 17.45], [1.94, 12.93, 18.85], [1.94, 10.68, 19.39], [1.94, 16.49, 19.56], [3.88, 13.85, 19.73], [3.88, 11.59, 20.26], [1.94, 10.25, 21.67], [3.88, 16.44, 22.2], [1.94, 13.81, 22.37], [3.88, 11.17, 22.54], [3.88, 8.91, 23.07], [3.86, 15.97, 24.43], [3.82, 13.77, 25.0], [1.93, 11.07, 25.38], [0.06, 8.49, 25.38], [1.89, 14.67, 25.83], [3.8, 13.44, 27.31], [3.75, 11.37, 27.95], [1.97, 8.05, 28.0], [1.87, 14.62, 28.11], [1.85, 12.16, 28.87], [3.08, 6.23, 51.45], [1.14, 6.83, 52.76], [1.13, 2.3, 50.68], [3.07, 3.96, 50.56], [3.07, 5.63, 48.88], [1.13, 7.03, 48.45], [1.13, 2.95, 46.6], [3.07, 4.41, 46.6], [3.07, 5.77, 44.59], [1.13, 7.22, 44.59], [1.13, 2.95, 42.58], [3.07, 4.41, 42.58], [3.07, 5.77, 40.57], [1.13, 7.22, 40.57], [1.13, 2.95, 38.56], [3.07, 4.41, 38.56], [3.07, 5.77, 36.55], [1.13, 7.22, 36.55], [1.14, 2.81, 34.38], [3.08, 4.31, 34.58], [3.2, 5.83, 32.67], [1.21, 7.29, 32.52], [0.43, 2.83, 30.43], [2.39, 4.53, 30.82], [3.08, 11.86, 51.45], [1.14, 12.46, 52.76], [1.13, 7.93, 50.68], [3.07, 9.59, 50.56], [3.07, 11.26, 48.88], [1.13, 12.66, 48.45], [1.13, 8.58, 46.6], [3.07, 10.04, 46.6], [3.07, 11.4, 44.59], [1.13, 12.85, 44.59], [1.13, 8.58, 42.58], [3.07, 10.04, 42.58], [3.07, 11.4, 40.57], [1.13, 12.85, 40.57], [1.13, 8.58, 38.56], [3.07, 10.04, 38.56], [3.07, 11.4, 36.55], [1.13, 12.85, 36.55], [1.17, 8.56, 34.53], [3.11, 9.97, 34.64], [3.18, 11.33, 32.54], [1.26, 12.7, 32.95], [1.62, 8.38, 30.3], [3.57, 9.91, 30.72], [3.08, 0.6, 51.45], [1.14, 1.2, 52.76], [1.13, 13.56, 50.68], [3.07, 15.22, 50.56], [3.07, 0.0, 48.88], [1.13, 1.4, 48.45], [1.13, 14.21, 46.6], [3.07, 15.67, 46.6], [3.07, 0.14, 44.59], [1.13, 1.59, 44.59], [1.13, 14.21, 42.58], [3.07, 15.67, 42.58], [3.07, 0.14, 40.57], [1.13, 1.59, 40.57], [1.13, 14.21, 38.56], [3.07, 15.67, 38.56], [3.07, 0.14, 36.55], [1.13, 1.59, 36.55], [1.11, 14.43, 34.7], [3.06, 15.81, 34.48], [2.8, 16.84, 32.1], [0.92, 1.47, 32.32], [1.93, 12.72, 30.7], [3.4, 14.93, 30.84]], "relaxed_positions_A": [[1.91, 6.69, 7.72], [1.92, 4.45, 8.25], [3.87, 1.99, 8.52], [3.8, 7.52, 8.56], [3.86, 5.38, 9.06], [1.93, 4.14, 10.45], [1.94, 1.85, 10.85], [1.97, 7.63, 11.08], [3.87, 4.98, 11.4], [3.88, 2.8, 11.87], [1.94, 1.41, 13.23], [3.88, 7.6, 13.77], [1.94, 4.96, 13.93], [3.88, 2.32, 14.1], [3.88, 0.07, 14.64], [3.88, 7.17, 16.04], [3.88, 4.92, 16.58], [1.94, 2.28, 16.75], [1.94, 8.08, 16.91], [1.94, 5.83, 17.45], [3.88, 4.49, 18.85], [3.88, 2.24, 19.39], [3.88, 8.04, 19.56], [1.94, 5.4, 19.73], [1.94, 3.15, 20.26], [3.88, 1.81, 21.67], [1.94, 8.0, 22.2], [3.88, 5.36, 22.37], [1.94, 2.72, 22.54], [1.94, 0.47, 23.07], [1.97, 7.59, 24.49], [2.02, 5.33, 25.02], [-0.01, 2.68, 25.15], [1.9, 0.03, 25.33], [0.05, 6.2, 25.91], [2.05, 4.8, 27.24], [2.15, 2.65, 27.69], [3.83, 16.77, 27.76], [0.08, 5.85, 28.17], [0.17, 3.29, 28.59], [3.86, 15.13, 7.72], [3.86, 12.89, 8.25], [1.93, 10.44, 8.52], [1.86, 15.97, 8.56], [1.92, 13.82, 9.06], [3.88, 12.58, 10.45], [3.88, 10.29, 10.85], [0.03, 16.08, 11.08], [1.93, 13.43, 11.4], [1.93, 11.24, 11.87], [3.88, 9.85, 13.23], [1.94, 16.04, 13.77], [3.88, 13.4, 13.93], [1.94, 10.76, 14.1], [1.94, 8.51, 14.64], [1.94, 15.61, 16.04], [1.94, 13.36, 16.58], [3.88, 10.72, 16.75], [3.88, 16.53, 16.91], [3.88, 14.27, 17.45], [1.94, 12.93, 18.85], [1.94, 10.68, 19.39], [1.94, 16.49, 19.56], [3.88, 13.85, 19.73], [3.88, 11.59, 20.26], [1.94, 10.25, 21.67], [3.88, 16.44, 22.2], [1.94, 13.81, 22.37], [3.88, 11.17, 22.54], [3.88, 8.91, 23.07], [3.85, 15.97, 24.43], [3.83, 13.79, 25.04], [1.93, 11.07, 25.37], [0.06, 8.5, 25.37], [1.89, 14.68, 25.85], [3.8, 13.43, 27.33], [3.77, 11.37, 27.96], [1.98, 8.05, 28.02], [1.89, 14.62, 28.16], [1.86, 12.14, 28.88], [3.08, 6.23, 51.46], [1.14, 6.84, 52.77], [1.13, 2.3, 50.69], [3.07, 3.96, 50.57], [3.08, 5.64, 48.9], [1.13, 7.04, 48.46], [1.13, 2.95, 46.61], [3.07, 4.41, 46.61], [3.07, 5.77, 44.6], [1.13, 7.23, 44.6], [1.13, 2.95, 42.59], [3.07, 4.41, 42.59], [3.07, 5.77, 40.58], [1.13, 7.23, 40.58], [1.13, 2.95, 38.57], [3.07, 4.41, 38.57], [3.07, 5.77, 36.56], [1.13, 7.23, 36.56], [1.13, 2.8, 34.4], [3.08, 4.32, 34.58], [3.18, 5.84, 32.72], [1.2, 7.3, 32.5], [0.47, 2.86, 30.45], [2.41, 4.58, 30.79], [3.08, 11.86, 51.46], [1.14, 12.47, 52.77], [1.13, 7.93, 50.69], [3.07, 9.59, 50.57], [3.08, 11.27, 48.9], [1.13, 12.67, 48.46], [1.13, 8.58, 46.61], [3.07, 10.04, 46.61], [3.07, 11.4, 44.6], [1.13, 12.86, 44.6], [1.13, 8.58, 42.59], [3.07, 10.04, 42.59], [3.07, 11.4, 40.58], [1.13, 12.86, 40.58], [1.13, 8.58, 38.57], [3.07, 10.04, 38.57], [3.07, 11.4, 36.56], [1.13, 12.86, 36.56], [1.16, 8.55, 34.53], [3.1, 9.97, 34.65], [3.15, 11.33, 32.6], [1.24, 12.73, 32.95], [1.65, 8.43, 30.3], [3.59, 9.96, 30.74], [3.08, 0.6, 51.46], [1.14, 1.21, 52.77], [1.13, 13.56, 50.69], [3.07, 15.22, 50.57], [3.08, 0.01, 48.9], [1.13, 1.41, 48.46], [1.13, 14.21, 46.61], [3.07, 15.67, 46.61], [3.07, 0.14, 44.6], [1.13, 1.6, 44.6], [1.13, 14.21, 42.59], [3.07, 15.67, 42.59], [3.07, 0.14, 40.58], [1.13, 1.6, 40.58], [1.13, 14.21, 38.57], [3.07, 15.67, 38.57], [3.07, 0.14, 36.56], [1.13, 1.6, 36.56], [1.11, 14.45, 34.75], [3.05, 15.82, 34.47], [2.84, 16.84, 32.11], [0.95, 1.49, 32.31], [1.93, 12.64, 30.71], [3.4, 14.93, 30.83]], "largest_force_eV_per_A": 0.041}, "notes_on_the_results": {"warnings": ["In r²SCAN's narrower gaps the two crystals' bands overlap, so charge that passes between them may make the offsets too small.", "The joined cell has rearranged, moving an atom of Cu in CuBr by 1.8 Å, and another search could end elsewhere.", "Alone, the slab of CuBr has rearranged, moving an atom of Cu by 1.2 Å. Its bare levels are that slab's, and the work is measured against it.", "The comparison with measurements had no search of the whole zone, and took every spin–orbit shift from r²SCAN, so it doesn't test how the edges of Bi₂O₂Se are found here."]}, "run_times": ["structure search with the learned potential PET-MAD and D3 (152 atoms): 254 s on 16 vCPUs (AMD EPYC).", "r²SCAN+rVV10 potentials and edges of a bulk crystal in our DFT code, 2 runs (2 to 5 atoms): 5 to 6 s each on 16 vCPUs (AMD EPYC).", "HSE06 band edges of a bulk crystal in our DFT code, 2 runs (2 to 5 atoms): 6 s each on 16 vCPUs (AMD EPYC).", "r²SCAN+rVV10 relaxation of a slab in our DFT code, 3 runs (72 to 152 atoms): 92 to 776 s each on 16 vCPUs (AMD EPYC, Intel Xeon).", "r²SCAN+rVV10 single point of a slab in our DFT code, 3 runs (72 to 152 atoms): 51 to 411 s each on 16 vCPUs (AMD EPYC).", "HSE06 band edges of Bi₂O₂Se, at listed points and over the zone, in our DFT code (5 atoms): 14 s on 16 vCPUs (AMD EPYC).", "HSE06 band edges of Bi₂O₂Se over the zone, without and with spin–orbit coupling, each started from r²SCAN, in our DFT code (5 atoms): 34 s on 16 vCPUs (Intel Xeon).", "HSE06 band edges of CuBr, at listed points and over the zone, in our DFT code (2 atoms): 9 s on 16 vCPUs (AMD EPYC)."]}